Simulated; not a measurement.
{"formula": "La6RhGe2S14", "space_group": "P1", "property": "orbital make-up of the electronic states", "method": {"name": "r²SCAN, with Löwdin's projections of the states", "program": "our DFT code", "known_error": "In our tests on 61 crystals, our DFT code and VASP agreed within 0.05 eV on a centre and 1 point on a share nine times in ten, but another choice of orbitals often changes a share by 10 to 60% of itself, and typically moves a centre by 0.1 eV, or by 0.3 for an early metal's d and 0.7 for a metal's p."}, "notes": ["Our DFT code projects the states on free atoms' orbitals, made orthogonal by Löwdin's method, and our own script averages over energy, so counts and shares are approximate.", "A shell's centre is the mean energy of the middle 80% of its filled states, over all its element's atoms, and its marks are the means around their 10% and 90% points. Its count includes its share of the bonds, so a formally empty shell has one too.", "Energies are from the valence-band top, and states are counted down to −12 eV, or −17 for La 5d, Ge 4s, Ge 4p and S 3p. A shell may have gaps between its marks, so its centre is a mean and needn't be a level. Weight in a distant band can pull a mark far out, and the centre too.", "The shares of the highest filled and the lowest empty state are means over any states that are degenerate with them. Those within 0.3 eV can differ, since a flatter band nearby can outweigh that state.", "The rest of the states lies in shells that aren't named, such as most elements' outer s, or in no orbital, as between the atoms. Most metals' empty p shells aren't projected on, so their neighbours' counts and shares take in part of that weight.", "The d shell of La is wide enough to take in part of the neighbours' states, so its weight in the filled states can be too high.", "The f shell of La is empty in the free atom, so its count is mixed in from other states, and its weight in the filled states depends much on the projection.", "r²SCAN puts the empty f levels of La too low, so their share of the lowest empty states can be too high.", "The remaining notes are on the crystal's structure and ground state.", "r²SCAN can choose the wrong magnetic order, or give one to a crystal that really has none."], "caution": "The crystal's structure or ground state is in some doubt; see the notes after the results.", "structure": {"cell": {"a": 5.864, "b": 10.227, "c": 10.358, "alpha": 119.18, "beta": 90.44, "gamma": 90}, "sites": [["La", "1a", 0, 0, 0], ["La", "1a", 0.0005, 0.5823, 0.4877], ["La", "1a", 0.4948, 0.4638, 0.7231], ["La", "1a", 0.4973, 0.3524, 0.1325], ["La", "1a", 0.4992, 0.8772, 0.2357], ["La", "1a", 0.9972, 0.1073, 0.5872], ["Rh", "1a", 0.2654, 0.2303, 0.361], ["Ge", "1a", 0.413, 0.8996, 0.6937], ["Ge", "1a", 0.918, 0.5608, 0.0293], ["S", "1a", 0.0169, 0.3973, 0.621], ["S", "1a", 0.0376, 0.3129, 0.213], ["S", "1a", 0.0383, 0.9987, 0.2749], ["S", "1a", 0.2651, 0.8169, 0.469], ["S", "1a", 0.2657, 0.7519, 0.7735], ["S", "1a", 0.2665, 0.126, 0.8346], ["S", "1a", 0.2896, 0.5652, 0.0322], ["S", "1a", 0.4847, 0.4632, 0.4435], ["S", "1a", 0.4872, 0.1518, 0.5143], ["S", "1a", 0.5079, 0.0624, 0.1033], ["S", "1a", 0.7688, 0.7123, 0.9543], ["S", "1a", 0.7701, 0.3339, 0.8863], ["S", "1a", 0.7725, 0.6408, 0.2538], ["S", "1a", 0.7848, 0.8958, 0.6902]], "relaxed_in": "r²SCAN", "starting_structure": "a guess, made by putting other elements into another crystal's structure, and relaxing or resizing it with learned potentials"}, "values": {"filled_shells": {"La 5d": {"electrons_per_atom": 1.7, "centre_eV": null, "lower_mark_eV": null, "upper_mark_eV": -2.0}, "La 4f": {"electrons_per_atom": 0.2, "centre_eV": -2.4, "lower_mark_eV": -4.0, "upper_mark_eV": -1.2}, "Rh 4d": {"electrons_per_atom": 7.9, "centre_eV": -2.36, "lower_mark_eV": -4.4, "upper_mark_eV": -0.8}, "Ge 4s": {"electrons_per_atom": 1.1, "centre_eV": -10.96, "lower_mark_eV": -14.8, "upper_mark_eV": -7.6}, "Ge 4p": {"electrons_per_atom": 2.1, "centre_eV": null, "lower_mark_eV": null, "upper_mark_eV": -3.9}, "S 3p": {"electrons_per_atom": 4.6, "centre_eV": -3.18, "lower_mark_eV": -5.2, "upper_mark_eV": -1.7}}, "shares_within_0.3_eV_of_the_valence_band_top_percent": {"S 3p": 47, "Rh 4d": 38, "La 5d": 6, "La 4f": 4, "the rest": 5}, "shares_within_0.3_eV_of_the_conduction_band_bottom_percent": {"Rh 4d": 38, "S 3p": 32, "La 5d": 15, "La 4f": 7, "Ge 4s": 1, "Ge 4p": 1, "the rest": 7}, "shares_of_the_highest_filled_state_percent": {"S 3p": 50, "Rh 4d": 36, "La 5d": 6, "La 4f": 3, "Ge 4s": 1, "the rest": 5}, "shares_of_the_lowest_empty_state_percent": {"Rh 4d": 34, "S 3p": 33, "La 5d": 19, "La 4f": 6, "Ge 4s": 2, "the rest": 6}, "other_spins_edge_below_the_valence_band_top_eV": 0.79, "other_spins_edge_above_the_conduction_band_bottom_eV": 0.19, "top_and_bottom_have_opposite_spins": false}, "ground_state": {"method": "r²SCAN", "program": "our DFT code", "energy_above_hull_meV_per_atom": 1, "magnetic_order": "ferromagnetic", "kind_of_order_is_decided_in_this_method": false}, "notes_on_the_results": {"notes": ["Part of La 5d lies far down, among the s bands, which pull its lower mark down to −12.5 eV, and can pull its centre too, which comes out at −4.36 eV, so neither is given as a value.", "Part of Ge 4p lies far down, among the s bands, which pull its lower mark down to −13.3 eV, and can pull its centre too, which comes out at −7.35 eV, so neither is given as a value.", "The remaining notes are on the crystal's structure and ground state.", "The crystal's relaxation began in space group P3 with 23 atoms in the primitive cell, and didn't keep that symmetry.", "The magnetic order is undecided, since the lowest states are too close to rank with confidence.", "Without a U, the gap in r²SCAN of a compound with moments on an open d shell can be several times too narrow.", "The ground state leaves out spin–orbit coupling, which is strong on Rh, and can change or remove the moments, and with them the order and any gap."]}, "run_times": {"this_property": ["Our DFT code, r²SCAN single point with density of states (23 atoms, 80 k-points, 420-point k-mesh for the density of states, spin-polarised): 15 min on 16 vCPUs (AMD EPYC)."]}}